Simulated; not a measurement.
{"reaction": "RhH(CO)3 + HF → RhH2F(CO)3", "what": "Oxidative addition in the gas: the metal inserts into the F–H bond of HF.", "about": "One reaction of two uncharged molecules in the gas. The first is a precursor for atomic layer or chemical vapour deposition, a fragment of one or the product of its earlier exchanges, and the other a co-reactant, etchant, by-product or radical that it may meet. Such reactions run where doses overlap, and are only analogues of those on a surface. The reaction was listed by rule, so the same pair may react faster in another way, and its molecules may never have been made. Each is taken as a monomer, though some, such as BH3 and many of Al's, dimerise. Formulas show which atoms are joined, and no multiple bonds.", "method": {"program": "PySCF 2.15.1, in Gaussian basis sets with density fitting. Elements beyond Kr have scalar-relativistic core potentials, and lighter ones no relativity.", "search": "The learned potential OrbMol-v2 searched each molecule's shapes, conformers and spins. It sought the path from random guesses with the bonds half made, and by drawing the free molecules together, and followed each saddle down on both sides. Isomers of one complex are taken to interconvert freely.", "structures": "The lowest few forms of each molecule and the lowest path's saddles were relaxed in ωB97X-D3(BJ), in def2-TZVP with def2-SVP on C and H. So were that path's intermediates, and the reactants' complex and the deepest one where the potential binds them by over 34 kJ/mol, in one whole spin. That functional also gave the harmonic vibrations (by finite differences), the dipoles, the Mayer bond orders and the Hirshfeld charges, whose free atoms are spherical, spin-restricted Hartree–Fock ones.", "energies": "Single points on those structures in def2-TZVPD, with no counterpoise correction. ωB97M-V is the main method, and each molecule has the spin that is lowest in it. Open shells are unrestricted, and so is a singlet saddle, pair's complex or molecule with a partly filled d shell, where ωB97X-D3(BJ) finds that lower. Those states were tested for stability only in that functional, from which the others start. The d⁰ molecules of Cr, Ru and Os were tested too, unless a doubt says otherwise, but are taken as open shells only where all four functionals prefer that by 8 kJ/mol or more, since exact exchange favours it. Other singlet molecules are restricted and untested. r²SCAN has no exact exchange, and usually puts barriers too low. Spin–orbit coupling is left out, but for the levels of free O, OH and halogen atoms, which are from separate first-order PBE0 runs in our DFT code.", "CCSD(T)": "On restricted Hartree–Fock orbitals with a frozen core, in def2-TZVPP, plus MP2's change on going to def2-QZVPP. It isn't extrapolated to a complete basis. Transition metals' outer s and p shells, and the d shells of Ga to Br and In to I, are correlated in these valence bases with no counterpoise correction, which overbinds their saddles and complexes (by up to 26 kJ/mol, or 39%, in a few tests in MP2).", "thermal_terms": "Ideal gases at 1 bar, of rigid rotors with unscaled harmonic vibrations, each in one conformer. The entropy of modes under about 100 cm⁻¹ is damped by Grimme's formula. All the methods share these terms.", "rates": "Transition-state theory from the free reactants over each saddle, with Eckart's tunnelling. That is in series with their meeting, as hard spheres 5 Å across, and with the products' parting, by detailed balance with such a meeting (or for a single product, with its falling apart at kT/h). They're forward rates, in the limit of high pressure, with any complex in a steady state. An error of 10 kJ/mol changes one eightfold at 300 °C. The shared entropies' error can be tenfold too, and isn't in the spread."}, "known_errors": ["Against measurements on small molecules, ωB97M-V missed three of our five marks. Its reaction enthalpies are off by 7 kJ/mol on average (8%) in 27 cases with no transition metal, which passed, and by 20 (24%) in 14 with one, which missed. Its 16 rates of abstraction are off threefold on average, which passed. Its 12 other rates are off twentyfold, and their changes between like cases by 106%, which missed. The worst are its only two of transition metals: Ti(NMe2)4 with NH3 is ten million times too slow, for no known reason, and Fe(CO)4 with H2, which changes spin, 20,000 times too fast. Its 20 activation energies are off by 7 kJ/mol (42%), which missed. In that order CCSD(T), which lacks that Ti case, is off by 6%, 16%, elevenfold, eightfold and 21%. Four more cases have no calculated rate. Nearly all the rates are of silanes and germanes, and none is of Mo, W, Ru, Rh or Ir, nor of an exchange between centres, a silylation, an addition to an oxo or a transfer of O.", "In 47 random cases with a rate, most of them small, a separate search from other random starts gave one over ten times higher in 1 (2%), by 300,000 times, and over ten times lower in 2.", "DFT refines only the potential's lowest saddle for a stage, unless that fails. "], "molecules": {"RhH(CO)3": {"spin": "singlet", "charges_e": ["Rh +0.07"], "dipole_D": 0.82, "symmetry_number": 2}, "HF": {"spin": "singlet", "reacting_bonds": ["F–H 0.93 Å, order 0.97"], "charges_e": ["F -0.22"], "dipole_D": 1.9, "symmetry_number": 1}, "RhH2F(CO)3": {"spin": "singlet", "reacting_bonds": ["Rh–F 1.98 Å, order 0.64", "Rh–H 1.55 Å, order 0.86"], "charges_e": ["Rh +0.30"], "dipole_D": 4.42, "symmetry_number": 1}}, "the_parted_bond_in_the_product": "F–H 2.49 Å, order 0.00", "reaction_enthalpy_at_298_K_kJ_mol": {"ωB97M-V": 47.3, "PW6B95-D3(BJ)": 63.0, "PBE0-D3(BJ)": 63.5, "r²SCAN-D4": 34.4, "CCSD(T)": 55.5, "range": "29.1 kJ/mol, 55% of their mean size", "signs": "agree"}, "of_which_zero_point_kJ_mol": 7.1, "reaction_entropy_at_298_K_J_mol_K": -138.1, "ωB97M-V_reaction_free_energy_at_1_bar_kJ_mol": {"100 °C": 99.0, "200 °C": 113.1, "300 °C": 127.2, "400 °C": 141.3}, "paths": [{"whole_spin": "singlet", "tries": 192, "path": "The lowest found. A lower one may exist.", "stages": [{"saddle_between": "the reactants' complex and the product, by descents in DFT", "imaginary_mode_cm-1": "1163i", "enthalpy_over_the_free_reactants_at_298_K_kJ_mol": {"ωB97M-V": 132.8, "PW6B95-D3(BJ)": 143.4, "PBE0-D3(BJ)": 138.6, "r²SCAN-D4": 109.7, "CCSD(T)": 141.1, "range": "33.7 kJ/mol, 25% of their mean size", "signs": "agree"}, "of_which_zero_point_kJ_mol": -1.2, "entropy_at_298_K_J_mol_K": -135.1, "parting": ["F–H 1.42 Å, order 0.25"], "forming": ["Rh–F 2.16 Å, order 0.41", "Rh–H 1.61 Å, order 0.58"], "charge_on_the_first_reactants_atoms_e": 0.31, "structure_Å": "Rh 0.00 0.00 0.00; C 0.45 -0.65 -1.77; O 0.75 -0.99 -2.81; C -2.06 0.22 -0.10; O -3.18 0.33 -0.15; C 0.45 0.93 1.64; O 0.75 1.50 2.57; H 0.15 1.40 -0.65; F 0.56 -1.89 0.88; H 1.33 -0.81 0.38"}]}], "rates": {"°C": [100, 200, 300, 400], "log10_rate_constant_cm3_per_molecule_and_s": {"ωB97M-V": [-31.7, -27.8, -25.2, -23.3], "PW6B95-D3(BJ)": [-33.1, -28.9, -26.1, -24.2], "PBE0-D3(BJ)": [-32.5, -28.4, -25.7, -23.8], "r²SCAN-D4": [-28.4, -25.2, -23.1, -21.5], "CCSD(T)": [-32.8, -28.7, -25.9, -24.0], "range": [4.7, 3.7, 3.0, 2.7]}, "ωB97M-V_log10_chance_per_collision": [-22.4, -18.5, -16.0, -14.2], "ωB97M-V_limited_at_300_°C_by": "a saddle", "ωB97M-V_tunnelling_factor_at_the_highest_saddle": [2.7, 1.8, 1.5, 1.3]}, "doubts": ["A single product has to lose its energy in collisions, so at a reactor's low pressure the rate can be far lower, or the product may fall apart in another way."], "run_times": ["search over shapes, conformers and spins, with the learned potential OrbMol-v2, 3 runs (2 to 10 atoms): 12 to 38 s each on 4 vCPUs (AMD EPYC).", "ωB97X-D3(BJ) relaxations and vibrations, and single points in four functionals, in PySCF (8 atoms): 1,799 s on 16 vCPUs (Intel Xeon).", "ωB97X-D3(BJ) relaxations and vibrations, and single points in four functionals, in PySCF (2 atoms): 10 s on 4 vCPUs (AMD EPYC).", "ωB97X-D3(BJ) relaxations and vibrations, and single points in four functionals, in PySCF (10 atoms): 1,412 s on 8 vCPUs (AMD EPYC).", "search for a reaction's path, with the learned potential OrbMol-v2, 2 runs (10 atoms): 211 to 362 s each on 16 vCPUs (AMD EPYC).", "ωB97X-D3(BJ) saddle search and vibrations, and single points in four functionals, in PySCF (10 atoms): 1,770 s on 8 vCPUs (AMD EPYC).", "CCSD(T) in a triple-zeta basis, and MP2 in that and a quadruple-zeta one, in PySCF, 3 runs (8 to 10 atoms): 935 to 2,025 s each on 16 vCPUs (AMD EPYC, Intel Xeon).", "CCSD(T) in a triple-zeta basis, and MP2 in that and a quadruple-zeta one, in PySCF (2 atoms): 4 s on 4 vCPUs (AMD EPYC)."]}